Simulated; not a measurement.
{"formula": "CsLaPo2", "space_group": "R-3m", "property": "band gap", "method": {"name": "HSE06, without phonons or spin–orbit coupling, but for the values that name the coupling", "program": "dft", "known_error": "We have no test against measurement on compounds of Po or At, and in our tests on 56 of Tl, Pb or Bi, HSE06 without spin–orbit coupling missed the measured gap by 0.5 eV on average, and was usually too wide."}, "notes": ["The change that spin–orbit coupling makes to the gap is from HSE06 made self-consistent with it.", "The gap with the coupling is the one to compare with measurement.", "In our tests on 16 gaps under 4 eV, HSE06 with the coupling was 0.2 eV narrower than measured on average, and it can be 1 eV narrower in an ionic crystal.", "Coordinates of k are in the reciprocal axes of the conventional cell.", "The remaining notes are on the crystal's structure and ground state.", "Nearly all the compounds of Po from which the hull is built are copies of like elements' compounds, so a missing competing phase is likelier than usual."], "structure": {"cell": {"a": 4.815, "c": 27.084}, "sites": [["Cs", "3a", 0, 0, 0], ["La", "3b", 0, 0, 0.5], ["Po", "6c", 0, 0, 0.2338]], "relaxed_in": "r²SCAN+rVV10", "starting_structure": "a guess, made by putting other elements into another crystal's structure, with its cell estimated from like compounds, by learned potentials and a fit to DFT's volumes"}, "values": {"band_gap_eV": 1.91, "gap_type": "indirect", "valence_top_at": "Γ", "conduction_bottom_at": "zone-boundary point k = (0, 0.5, 1)", "least_direct_gap_eV": 2.5, "least_direct_gap_at": "zone-boundary point k = (0, 0.5, 1)", "band_gap_with_spin_orbit_eV": 1.12, "least_direct_gap_with_spin_orbit_eV": 1.82}, "ground_state": {"method": "r²SCAN+rVV10", "program": "dft", "energy_above_hull_meV_per_atom": 0, "band_gap_eV": 1.67, "band_gap_with_spin_orbit_eV": 0.99, "magnetic_order": "none"}, "run_times": {"this_property": ["HSE06 single point with band energies, 2 runs (4 atoms): 8 s (25 k-points, bands at 1 k-point) and 18 s (50 k-points, bands at 2 k-points) on 16 vCPUs (Intel Xeon).", "HSE06+SOC single point with band energies (4 atoms, 25 k-points, bands at 1 k-point): 89 s on 16 vCPUs (Intel Xeon).", "Together these used 31 vCPU-minutes."]}}